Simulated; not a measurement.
{"formula": "Ni3AuP8", "space_group": "R-3", "property": "orbital make-up of the electronic states", "method": {"name": "r²SCAN, with Löwdin's projections of the states", "program": "our DFT code", "known_error": "In our tests on 61 crystals, our DFT code and VASP agreed within 0.05 eV on a centre and 1 point on a share nine times in ten, but another choice of orbitals often changes a share by 10 to 60% of itself, and typically moves a centre by 0.1 eV, or by 0.3 for an early metal's d and 0.7 for a metal's p."}, "notes": ["Our DFT code projects the states on free atoms' orbitals, made orthogonal by Löwdin's method, and our own script averages over energy, so counts and shares are approximate.", "A shell's centre is the mean energy of the middle 80% of its filled states, over all its element's atoms, and its marks are the means around their 10% and 90% points. Its count includes its share of the bonds, so a formally empty shell has one too.", "Energies are from the Fermi level, and states are counted down to −12 eV, or −17 for P 3p. A shell may have gaps between its marks, so its centre is a mean and needn't be a level. Weight in a distant band can pull a mark far out, and the centre too.", "Densities of states are of both spins, and are converged to about 5%, except beside narrow peaks and in dips. Those at the Fermi level are averaged over about 0.1 eV, so beside a steep edge they take in its tail.", "The rest of the states lies in shells that aren't named, such as most elements' outer s, or in no orbital, as between the atoms. Most metals' empty p shells aren't projected on, so their neighbours' counts and shares take in part of that weight.", "These states are calculated without spin–orbit coupling, which would split Au 5d."], "structure": {"cell": {"a": 7.874, "c": 9.614}, "sites": [["Ni", "9d", 0.5, 0, 0.5], ["Au", "3b", 0, 0, 0.5], ["P", "6c", 0, 0, 0.1155], ["P", "18f", 0.0131, 0.2703, 0.3649]], "relaxed_in": "r²SCAN", "starting_structure": "a guess, made by putting other elements into a structure that a learned potential had relaxed, and scaling its cell"}, "values": {"filled_shells": {"Ni 3d": {"electrons_per_atom": 8.7, "centre_eV": -3.52, "lower_mark_eV": -5.3, "upper_mark_eV": -2.4}, "Au 5d": {"electrons_per_atom": 9.1, "centre_eV": -6.65, "lower_mark_eV": -8.4, "upper_mark_eV": -4.6}, "P 3p": {"electrons_per_atom": 3.5, "centre_eV": -4.59, "lower_mark_eV": -9.4, "upper_mark_eV": -1.6}}, "states_at_the_fermi_level_per_eV_per_atom": 0.3, "mean_states_per_eV_per_atom_in_ranges_from_the_fermi_level": {"−1.5 to 0 eV": 0.19, "−0.3 to 0 eV": 0.21, "0 to 0.3 eV": 0.47, "0 to 1.5 eV": 0.49}, "shares_at_the_fermi_level_percent": {"P 3p": 44, "Ni 3d": 35, "Au 5d": 4, "the rest": 17}, "states_at_the_fermi_level_per_eV_per_atom_of_its_element": {"Ni 3d": 0.42, "Au 5d": 0.14, "P 3p": 0.19}}, "ground_state": {"method": "r²SCAN", "program": "our DFT code", "energy_above_hull_meV_per_atom": 52, "magnetic_order": "none"}, "notes_on_the_results": {"notes": ["Within 1.5 eV of the Fermi level the density of states, per eV and atom and averaged over about 0.1 eV, is highest (0.76) at +1.45 eV. Within 1.5 eV of the Fermi level it is lowest (0.014) at −0.60 eV."]}, "run_times": {"this_property": ["Our DFT code, r²SCAN single point with density of states (12 atoms, 7×7×7 k-mesh, 12×12×12 k-mesh for the density of states): 26 s on 16 vCPUs (AMD EPYC)."]}}